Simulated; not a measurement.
{"property": "nucleation of a metal on a surface: a small cluster, flat against heaped", "metal": "Ta", "atoms": 2, "substrate": "Ti(0001)", "series": ["Ta clusters on Ti(0001), by the number of atoms", "Clusters of 2 atoms on Ti(0001), by the metal", "Clusters of 2 Ta atoms, by the substrate"], "slab": "The slab was cut from the bulk crystal, and its lowest 32 atoms are held. Its cell has 64 atoms.", "method": "Plane-wave PAW DFT, with a dipole correction, a 3×3 k-mesh and 0.15 eV of Gaussian smearing, from which the energies are extrapolated to none. PBEsol (cutoff 420 eV) chose the structures. r²SCAN+rVV10 (450 eV) and RPBE (420 eV) relaxed those again wherever they give a value, with no wider search. Each of these has its own lattice constant, with r²SCAN+rVV10's c/a. In the DFT code each final energy had a search for lower electronic states with collinear spins, which doesn't try every magnetic order. There is no spin–orbit, zero-point or thermal term, and no vibrations were calculated. The free atom is in each method's lowest state, which needn't be the real atom's.", "search": "The learned potentials PET-MAD-S v1.6.0 and PET-OMat-S v1.0.0 (with D3) relaxed 200 random, grown and altered starts, and any that split or came within 4.3 Å of its periodic image was dropped. PBEsol at 420 eV on a 2×2 k-mesh shifted off Γ began to relax 4 of their low structures, and went on with 3, of which 2 had the full settings. A potential also chose some of the relaxations' steps, but every structure here ends on DFT's own forces (at most 0.06 eV/Å, or 0.08 in the other relaxed methods). In r²SCAN+rVV10 the lone adatom is a lower one, at another site or spin than the one that is printed, from a separate search for its diffusion in the same cell. The clusters had no such search, so that is left out of the agreement on the binding's sign.", "definitions": "A cluster is heaped if an atom sits on top of others, or stands over 1.2 Å above one and clearly further from the slab, so an upright one counts. Any other is called flat, and can be tilted, puckered or even three-dimensional. Either may be a saddle. One under which a bond of the slab has parted counts apart, as reacted. Reactions, alloying and defects weren't searched for. But for their difference, the energies are of the lower of flat and heaped, and a positive binding is a gain.", "known_errors": "This method missed our own marks against measurements. In r²SCAN+rVV10, dimers' binding on metals had a median error of 47% (0.09 eV; always guessing the measured median gives 34%), too strong in 6 of 14, with the right sign in 10 of 11 changes over 0.1 eV. Lone atoms' binding, nearly all on metals, had a median error of 26% (0.53 eV; always guessing the measured median gives 15%), too strong in 21 of 26, with the right sign in 48 of 62 changes over 0.1 eV. Whether the flat cluster of six is the lower gave the observed wetting in 50 of 59 pairs, and wrongly said 'wets' in 9 and 'does not wet' in 0, while guessing that metals alone are wetted gets 50. No nitride, silica or passivated face was among these. A search of twice the effort from another seed, on 25 random pairs of this sort, ended over 0.1 eV lower for 8 of 129 structures and as much higher for 1 (by at most 1.2 eV, or 11% of that one's binding against free atoms). It found 6 forms that the first hadn't, and missed 3. With a denser mesh (and a metal one layer thicker) or a wider sheet, the binding per atom of 12 clusters of four against free atoms moved by at most 0.09 eV (2%). Heaped less flat moved by at most 0.11 eV (10% of its mean size), but for one case whose new search missed the lowest heap, by 2.0 eV.", "doubts": ["Some of these results are doubtful; see the notes after them."], "energies_eV": {"binding per atom, against lone adatoms": {"PBEsol": 0.62, "r²SCAN+rVV10": 0.38, "RPBE": 0.47}, "binding of the last atom, against a lone adatom": {"PBEsol": 1.23, "r²SCAN+rVV10": 0.75, "RPBE": 0.94}, "energy per atom over the bulk metal": {"PBEsol": 1.45, "r²SCAN+rVV10": 1.93, "RPBE": 1.49}, "binding per atom, against free atoms": {"PBEsol": 7.48, "r²SCAN+rVV10": 6.38, "RPBE": 5.99}}, "agreement_on_the_sign": {"binding per atom, against lone adatoms": "all 2 methods agree"}, "forms_not_found": {"heaped": "The potentials' search gave no heaped structure, so DFT tried none."}, "structures_in_PBEsol": {"surface_cell_ang": [[11.6, 0.0], [5.8, 10.05]], "flat": {"shape": "a line", "raised_atoms": 0, "distances_between_neighbours_ang": [2.52], "each_atom's_nearest_in_the_slab_ang": ["Ti 2.60, Ti 2.65, Ti 2.65", "Ti 2.58, Ti 2.64, Ti 2.65"], "heights_over_the_clean_slab's_highest_atom_but_H_ang": [1.79, 1.75], "largest_move_of_a_slab_atom_but_H_ang": 0.62, "atoms'_Hirshfeld_moments_muB": [0.0, 0.0], "moment_of_the_cell_muB": 12.1, "work_function_eV": 4.02, "binding_within_the_cluster_lifted_off_and_frozen_eV": 4.46, "binding_of_that_frozen_cluster_to_the_slab_eV": 10.5, "distance_to_its_periodic_image_ang": 9.5, "atoms_from_its_middle_ang": ["Ta 1.09 0.63 0.02", "Ta -1.09 -0.63 -0.02"], "nearest_slab_atoms_ang": ["Ti 0.01 0.01 -2.26", "Ti -1.48 -2.52 -1.83", "Ti -2.92 -0.02 -1.83", "Ti 1.52 2.53 -1.79", "Ti 2.95 0.06 -1.78", "Ti 1.24 -2.12 -1.33", "Ti -1.23 2.14 -1.34"]}}, "lone_adatom": {"binding_against_the_free_atom_eV": {"PBEsol": 6.87, "r²SCAN+rVV10": 6.0, "RPBE": 5.52}, "in_PBEsol": {"each_atom's_nearest_in_the_slab_ang": ["Ti 2.36, Ti 2.68, Ti 2.70"], "heights_over_the_clean_slab's_highest_atom_but_H_ang": [1.72], "largest_move_of_a_slab_atom_but_H_ang": 0.42, "atoms'_Hirshfeld_moments_muB": [0.6], "moment_of_the_cell_muB": 14.7, "work_function_eV": 4.19}}, "free_atom's_unpaired_electrons": {"PBEsol": 3.0, "r²SCAN+rVV10": 3.0, "RPBE": 3.0}, "bulk_metal_cohesive_energy_eV": {"PBEsol": 8.93, "r²SCAN+rVV10": 8.31, "RPBE": 7.48}, "clean_slab_in_PBEsol": {"work_function_eV": 4.47}, "notes_on_the_results": {"doubts": ["Under the flat cluster, the slab's own moment changed by -5 μB in PBEsol.", "The program questioned the state or energy of the lone adatom in PBEsol (unconfirmed_state), the flat cluster in PBEsol (unconfirmed_state) and the clean slab in PBEsol (unconfirmed_state).", "The clean slab is magnetic in PBEsol, r²SCAN+rVV10 and RPBE, which may be an artefact, and the energies there include whatever of that magnetism the metal quenches."]}, "run_times": ["search for a cluster's structures on the learned potential PET-MAD-S v1.6.0, 2 runs (65 to 66 atoms): 154 to 266 s each on 8 vCPUs (Intel Xeon).", "search for a cluster's structures on the learned potential PET-OMat-S v1.0.0, 2 runs (65 to 66 atoms): 147 to 156 s each on 8 vCPUs (Intel Xeon).", "PBEsol points of a first look at a cluster (first steps chosen on PET-MAD-S v1.6.0, corrected to them), in the DFT code, 5 runs (65 to 66 atoms): 171 to 568 s each on 8 vCPUs (AMD EPYC, AMD EPYC 9755, Intel Xeon).", "PBEsol points of a first look at a cluster (first steps chosen on PET-OMat-S v1.0.0, corrected to them), in the DFT code, 2 runs (65 to 66 atoms): 394 to 741 s each on 8 vCPUs (AMD EPYC 9755, Intel Xeon).", "PBEsol points that relax a cluster, with the search for lower states (first steps chosen on PET-MAD-S v1.6.0, corrected to them), in the DFT code, 3 runs (65 to 66 atoms): 1,636 to 2,712 s each on 16 vCPUs (AMD EPYC, Intel Xeon).", "PBEsol points that relax a cluster, with the search for lower states (first steps chosen on PET-OMat-S v1.0.0, corrected to them), in the DFT code (66 atoms): 2,571 s on 16 vCPUs (Intel Xeon).", "r²SCAN+rVV10 points that relax a cluster, with the search for lower states (first steps chosen on PET-MAD-S v1.6.0, corrected to them), in the DFT code, 2 runs (65 to 66 atoms): 2,313 to 2,597 s each on 16 vCPUs (Intel Xeon).", "RPBE points that relax a cluster, with the search for lower states (first steps chosen on PET-MAD-S v1.6.0, corrected to them), in the DFT code, 2 runs (65 to 66 atoms): 1,108 to 1,489 s each on 16 vCPUs (AMD EPYC 9755, Intel Xeon 6975P-C).", "PBEsol single points of a cluster lifted off its slab, with the search for lower states, in the DFT code (2 atoms): 49 s on 8 vCPUs (AMD EPYC 9755).", "r²SCAN+rVV10 relaxation of a bulk metal in the DFT code, 2 runs (1 to 2 atoms): 12 s each on 8 vCPUs (AMD EPYC).", "r²SCAN+rVV10 relaxation of a clean slab (64 atoms): 1,666 s on 16 vCPUs (AMD EPYC).", "PBEsol relaxation of a bulk metal in the DFT code, 2 runs (1 to 2 atoms): 8 to 9 s each on 8 vCPUs (AMD EPYC).", "PBEsol relaxation of a clean slab, 2 runs (64 atoms): 190 to 1,103 s each on 16 vCPUs (AMD EPYC).", "test of whether clusters break a slab's bonds, on the learned potential PET-MAD-S v1.6.0 (68 atoms): 183 s on 4 vCPUs (AMD EPYC).", "test of whether clusters break a slab's bonds, on the learned potential PET-OMat-S v1.0.0 (68 atoms): 116 s on 4 vCPUs (AMD EPYC).", "RPBE relaxation of a bulk metal in the DFT code, 2 runs (1 to 2 atoms): 9 s each on 8 vCPUs (AMD EPYC).", "RPBE relaxation of a clean slab, 2 runs (64 atoms): 91 to 288 s each on 16 vCPUs (AMD EPYC).", "PBEsol single point of a clean slab, with the search for lower states, in the DFT code (64 atoms): 1,028 s on 16 vCPUs (AMD EPYC).", "PBEsol states of a free atom in the DFT code (1 atoms): 16 s on 8 vCPUs (AMD EPYC).", "r²SCAN+rVV10 single point of a clean slab, with the search for lower states, in the DFT code (64 atoms): 422 s on 16 vCPUs (AMD EPYC).", "r²SCAN+rVV10 states of a free atom in the DFT code (1 atoms): 49 s on 8 vCPUs (AMD EPYC).", "RPBE single point of a clean slab, with the search for lower states, in the DFT code (64 atoms): 314 s on 16 vCPUs (AMD EPYC).", "RPBE states of a free atom in the DFT code (1 atoms): 17 s on 8 vCPUs (AMD EPYC)."]}